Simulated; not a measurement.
{"formula": "Zr4GaGe", "space_group": "I422", "property": "plasma frequency and Fermi velocity", "method": {"name": "r²SCAN", "program": "The DFT code and BoltzTraP2 26.3.1", "known_error": "In our tests on 28 metals, its plasma frequencies missed the measured ones by 13% in the median and were mostly too high, most of all in the magnets Fe and FeSn, at 1.7 and 2.6 times the measured."}, "notes": ["BoltzTraP2 interpolated the bands from 2728 irreducible k-points. The sums over the Fermi surface are at 300 K, without spin–orbit coupling. The plasma frequency is Drude's, unscreened. All electrons are taken to have one mean free path λ, which isn't calculated. Correlations that make electrons heavier are left out."], "caution": "The crystal's structure or ground state is in some doubt; see the notes after the results.", "structure": {"cell": {"a": 6.689, "c": 5.413}, "sites": [["Zr", "8j", 0.1549, 0.6549, 0.25], ["Ga", "2a", 0, 0, 0], ["Ge", "2b", 0, 0, 0.5]], "relaxed_in": "r²SCAN", "starting_structure": "a guess, made by putting other elements into another crystal's structure, and relaxing or resizing it with learned potentials"}, "values": {"plasma_frequency_eV": 3.69, "rms_fermi_velocity_1e5_m_per_s": 3.77, "resistivity_times_mean_free_path_1e-16_ohm_m2": 14.3, "lowest_plasma_frequency_eV": 3.33, "highest_plasma_frequency_eV": 4.33, "resistivity_times_mean_free_path_along_best_axis_1e-16_ohm_m2": 11.5, "resistivity_times_mean_free_path_along_worst_axis_1e-16_ohm_m2": 16.3}, "ground_state": {"method": "r²SCAN", "program": "dft", "energy_above_hull_meV_per_atom": 0, "magnetic_order": "none"}, "notes_on_the_results": {"notes": ["The plasma frequency is 3.33 eV in the ab plane and 4.33 along c, with a root mean square of 3.69. On their own k-mesh, these sums have 0.74 states per eV and atom at the Fermi level.", "The resistivity times λ is 16.3 × 10⁻¹⁶ Ω m² in the ab plane and 11.5 along c, with a harmonic mean of 14.3.", "The remaining notes are on the crystal's structure and ground state.", "Learned potentials relaxed some other structures of this formula and put them higher, and DFT didn't calculate them, so one may still be lower."]}, "run_times": {"this_property": ["r²SCAN single point with band energies, 2 runs (6 atoms, 360 k-points): 14 s (bands at 75 k-points) and 20 s (bands at 163 k-points) on 4 vCPUs (AMD EPYC).", "r²SCAN single point with band energies, 7 runs (6 atoms, 360 k-points): from 11 s (bands at 320 k-points) to 40 s (bands at 2,728 k-points) on 16 vCPUs (AMD EPYC), summing to 2.0 min.", "BoltzTraP2, band interpolation and Boltzmann transport, 5 runs (6 atoms): from 4 s (5 bands, 75 irreducible k-points) to 81 s (6 bands, 2,728 irreducible k-points) on 4 vCPUs (AMD EPYC), summing to 1.8 min.", "Together these used 42 vCPU-minutes."]}}